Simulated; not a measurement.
{"property": "segregation of a dopant, solute or vacancy to a planar fault", "host": "Rh", "host_structure": "fcc", "fault": "top of the slip by 1/6[1 1 -2] on (1 1 1)", "guest": "Bi on a site of Rh", "series": ["Guests on sites of Rh at the top of the slip by 1/6[1 1 -2] on (1 1 1) in fcc Rh"], "definition": "A segregation energy is that of the cell with the guest at a site, less that with it at the reference, 9.9 Å from the fault's middle. A negative one means that the fault binds the guest. The crystal has slipped by 0.56 of the vector, where its energy is highest, so a negative one lowers the barrier to slip.", "method": "r²SCAN, with plane waves and PAW, in a fixed periodic cell of 120 sites, in which the faults lie 22 Å apart and the guest 9.3 Å from its images. The learned potential PET-MAD, which knows no charge, relaxed 15 starts, with the guest or its neighbours pushed off each site. r²SCAN relaxed every atom, from each ideal site, keeping each start's symmetry, with each atomic plane's centre held sideways. The plane waves faded out smoothly about a cutoff of 450 eV, with Gaussian smearing of 0.2 eV, and energies are taken to zero width. It was relaxed on 4×4×1 k-points, and its energy is on 7×7×2. The DFT code's search for lower electronic states ran on each final structure, on the coarser mesh, and included magnetic ones. PBEsol and RPBE repeated the main sites as single points on r²SCAN's structures, at 360 and 360 eV. The structures were scaled by 0.995 for PBEsol and 1.014 for RPBE, which brings the pure host to that functional's own volume. There is no spin–orbit coupling, and no vibration or temperature. Neighbours are listed out to 3.28 Å, or to 1.22 times the nearest one's distance if that is more.", "known_errors": "These segregation energies haven't been checked against measurements. Wider or longer cells, or denser k-meshes, moved the energies of ten substitutional solutes in nonmagnetic elemental metals by 0.005 eV (5%) on average, and at most by 0.02. Larger cells weren't tried in compounds. A search with three times the starts and no symmetry changed one of 13 cases drawn at random, none of them an interstitial, by over 0.01 eV. That was Ni in TiN, by 0.06, which can leave its site in several directions. A metal's expansion is an estimate, corrected by the finer mesh's stress and a guessed stiffness, and can differ by 0.05 Å from its relaxed structure's.", "segregation_energy_on_the_site_nearest_the_fault's_middle_eV": {"r2SCAN": -0.278, "PBEsol": -0.296, "RPBE": -0.262}, "agreement": "The methods agree on the sign. They span 0.034, or 12% of their mean size.", "sites": [{"height_ang": -1.14, "segregation_energy_eV": {"r2SCAN": -0.278, "PBEsol": -0.296, "RPBE": -0.262}, "r2SCAN": {"without_the_guest": {"neighbours_ang": "2 Rh at 2.649, 3 Rh at 2.680, 6 Rh at 2.688, 1 Rh at 3.193", "bader_charge_e": -0.01}, "neighbours_ang": "2 Rh at 2.708, 5 Rh at 2.751, 1 Rh at 2.755, 2 Rh at 2.781, 1 Rh at 2.795, 1 Rh at 3.187", "move_off_the_site_ang": 0.04, "bader_charge_e": 0.66, "segregation_on_the_coarser_mesh_eV": -0.28}}, {"height_ang": -3.32, "segregation_energy_eV": {"r2SCAN": -0.072, "PBEsol": -0.068, "RPBE": -0.062}, "r2SCAN": {"without_the_guest": {"neighbours_ang": "3 Rh at 2.680, 9 Rh at 2.687", "bader_charge_e": 0.01}, "neighbours_ang": "4 Rh at 2.745, 3 Rh at 2.752, 1 Rh at 2.755, 1 Rh at 2.764, 2 Rh at 2.783, 1 Rh at 2.790", "move_off_the_site_ang": 0.03, "bader_charge_e": 0.7, "segregation_on_the_coarser_mesh_eV": -0.084}}, {"height_ang": -5.52, "segregation_energy_eV": {"r2SCAN": 0.043}, "r2SCAN": {"without_the_guest": {"neighbours_ang": "12 Rh at 2.687", "bader_charge_e": 0.0}, "neighbours_ang": "4 Rh at 2.747, 2 Rh at 2.751, 6 Rh at 2.767", "move_off_the_site_ang": 0.0, "bader_charge_e": 0.68, "segregation_on_the_coarser_mesh_eV": 0.036}}, {"height_ang": -7.71, "segregation_energy_eV": {"r2SCAN": 0.017}, "r2SCAN": {"without_the_guest": {"neighbours_ang": "12 Rh at 2.688", "bader_charge_e": 0.0}, "neighbours_ang": "6 Rh at 2.749, 5 Rh at 2.767, 1 Rh at 2.771", "move_off_the_site_ang": 0.0, "bader_charge_e": 0.68, "segregation_on_the_coarser_mesh_eV": 0.014}}, {"height_ang": -9.91, "role": "the reference", "stands_at_eV": 0.0, "r2SCAN": {"without_the_guest": {"neighbours_ang": "12 Rh at 2.688", "bader_charge_e": 0.0}, "neighbours_ang": "6 Rh at 2.749, 6 Rh at 2.767", "move_off_the_site_ang": 0.0, "bader_charge_e": 0.68}}], "change_in_the_fault's_energy_for_each_percent_of_those_sites_mJ_per_m2": {"about": "It's an estimate for dilute guests spread at random, with no segregation. One part sums the energies on the 6 atomic planes of Rh nearest the fault, and is uncertain by about 2.6, from the reference alone. The other is from the fault's own stress, as each per cent changes the lattice by +0.214%, taken as alike along all axes.", "r2SCAN": -16.4, "its_parts": {"from_the_sites": -15.7, "from_the_lattice": -0.7}}, "relaxation_volume_at_the_reference_from_the_cell's_pressure_r2SCAN_ang3": 8.8, "clean_fault_r2SCAN": {"energy_mJ_per_m2": 496, "expansion_along_the_normal_ang": 0.06, "volume_for_each_site_ang3": 13.77}, "perfect_crystal_r2SCAN": {"space_group": "Fm-3m (225)", "unstrained_cell_to_which_the_indices_refer": {"a_ang": 3.801, "b_ang": 3.801, "c_ang": 3.801, "alpha": 90.0, "beta": 90.0, "gamma": 90.0}, "bulk_modulus_at_fixed_shape_and_sites_GPa": 281}, "structures_r2SCAN": {"about": "The atoms are those nearest the guest, in Å from it, with z along the fault's normal.", "cell_ang": [[8.063, -4.655, 0.0], [0.0, 9.311, 0.0], [-0.591, 1.21, 22.007]], "at_a_height_of_-1.14_ang": ["Bi 0.000 0.000 0.000", "Rh -0.610 1.254 2.320", "Rh 0.781 -1.156 2.323", "Rh -1.372 -2.383 -0.045", "Rh -2.750 0.005 -0.047", "Rh 2.750 0.010 -0.040", "Rh 1.384 2.379 -0.041", "Rh 1.365 -2.391 -0.036", "Rh -1.389 2.378 -0.041", "Rh 1.370 -0.794 -2.284", "Rh -0.004 1.587 -2.286", "Rh -1.379 -0.794 -2.298", "Rh -1.952 -1.126 2.254", "Rh 2.097 1.211 2.265", "Rh 2.683 1.550 -2.237", "Rh -0.001 -3.101 -2.234", "Rh -2.687 1.551 -2.235", "Rh -0.590 -3.452 2.251", "Rh -3.286 1.218 2.251", "Rh 0.752 3.540 2.250", "Rh 3.441 -1.117 2.252", "Rh -0.595 -0.342 4.444", "Rh 2.096 -3.454 2.256", "Rh -1.943 3.544 2.255", "Rh 4.019 -2.324 -0.041", "Rh -0.003 4.644 -0.043", "Rh -4.027 -2.325 -0.051", "Rh -1.343 3.886 -2.243", "Rh 2.694 -3.106 -2.242", "Rh 4.037 -0.781 -2.243"], "at_the_reference": ["Bi 0.000 0.000 0.000", "Rh -1.375 -2.378 0.000", "Rh 1.375 -2.379 0.002", "Rh 1.374 2.381 -0.001", "Rh 2.749 0.001 0.001", "Rh -2.749 0.002 -0.001", "Rh -1.375 2.381 -0.002", "Rh 1.376 -0.792 -2.264", "Rh -1.375 0.796 2.264", "Rh -1.376 -0.794 -2.264", "Rh 0.000 -1.590 2.265", "Rh 0.000 1.593 -2.264", "Rh 1.379 0.798 2.265", "Rh 0.001 -3.100 -2.202", "Rh 2.686 1.551 -2.202", "Rh -2.686 -1.549 2.204", "Rh 2.685 -1.549 2.204", "Rh -2.685 1.552 -2.203", "Rh 0.000 3.102 2.202", "Rh -4.031 -2.326 0.000", "Rh 0.000 -4.654 -0.001", "Rh -4.032 2.329 0.000", "Rh -2.697 -3.106 -2.208", "Rh 2.698 -3.107 -2.208", "Rh 2.697 3.109 2.208", "Rh 4.040 -0.781 -2.207", "Rh 1.343 -3.889 2.208", "Rh -4.040 0.783 2.207", "Rh -1.343 3.890 -2.208", "Rh -2.698 3.109 2.207"]}, "run_times": ["r²SCAN relaxation of the perfect crystal, in the DFT code (1 atoms): 13 s on 8 vCPUs (AMD EPYC).", "r²SCAN single points of the perfect crystal, in the DFT code (10 atoms): 175 s on 8 vCPUs (AMD EPYC).", "r²SCAN relaxations and single points along a slip, in the DFT code, 2 runs (10 atoms): 179 to 1,861 s each on 16 vCPUs (AMD EPYC).", "a search of a guest's sites and forms on the learned potential PET-MAD (120 atoms): 38 s on 16 vCPUs (AMD EPYC).", "r²SCAN runs of the wide cell without a guest, in the DFT code, 2 runs (120 atoms): 356 to 1,125 s each on 16 vCPUs (AMD EPYC, Intel Xeon).", "r²SCAN relaxation and single point of a guest at one site, in the DFT code, 5 runs (120 atoms): 1,515 to 1,625 s each on 16 vCPUs (AMD EPYC).", "PBEsol search for the perfect crystal's volume, in the DFT code (1 atoms): 7 s on 8 vCPUs (AMD EPYC).", "PBEsol single points on r²SCAN's structures, in the DFT code, 3 runs (120 atoms): 976 to 1,618 s each on 16 vCPUs (Intel Xeon, Intel Xeon Platinum 8488C).", "RPBE search for the perfect crystal's volume, in the DFT code (1 atoms): 8 s on 8 vCPUs (AMD EPYC).", "RPBE single points on r²SCAN's structures, in the DFT code, 3 runs (120 atoms): 611 to 1,582 s each on 16 vCPUs (AMD EPYC, Intel Xeon)."]}